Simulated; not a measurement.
{"series": "Thermal ALD from Cu(P(CH3)3)(acac) and AlI3 and then H2", "what_changes": "the film or its face", "about": "These values are gathered from the members' own records, and the series may have further members that aren't given here. A pair of members is compared in the methods that have both. The methods disagree on it if two put it in opposite orders, each by more than any stated margin, and it's otherwise too close to tell if one is within that margin. Signs are counted likewise. A percentage is null where the mean size is within the margin. Agreement between methods doesn't show that they're right.", "quantities": [{"quantity": "the lowest temperature at which the precursor by itself goes on depositing its metal, or a carbide, nitride, oxide or phosphide of it, in K", "methods_and_checks": ["Our own mean-field simulations of thermal ALD on one face of the film, every 25 °C from 50 to 650 °C, with rate constants from plane-wave DFT: rev-vdW-DF2's structures and vibrations, and each functional's single points. Doses are 10 Pa of the precursor for 2 s and 100 Pa of each co-reactant for 10 s. optB88-vdW is close kin to rev-vdW-DF2, and RPBE has no dispersion, which can give a molecule a false barrier to landing. The model has only the film's own surface and buries free carbon only where a quantity says so, so it can miss the decomposition that ends a real window. It assumes that by-products never return, so that an uphill cycle can run, that a dose of Si or B limits itself, and that just one layer of a compound film can react in a cycle, and mixes freely. It also assumes that H and a co-reactant's own species don't crowd the precursor's, though in DFT's layers they do. Many windows rest on that, so a note gives rev-vdW-DF2's value with shared crowding where it differs. Each cycle has its own list of steps, whose choice can change a carbon-bearing precursor's growth hundreds of times, and decide whether there is any. A full layer can jam, since a step's products need their whole size in it, which can give a false lack of growth. Growth can be very sensitive to those sizes: making one residue 7% smaller cut one cycle's a hundredfold, and giving fragments that differ only in H their own sizes, in place of one, moved some onsets by over 200 K, in several functionals alike. Growth counts as the film's where it's near its composition, the precursor doesn't go on depositing with its residues, and no one foreign solid stays favoured, with over one atom a nm² of its foreign elements on the face, through all the doses (in unlimited growth, the precursor's) of the last cycle, or of most of the last ones where they swing. One usually is after some dose, so a real film may be impure. Growth doesn't count as self-limited where a longer dose of the precursor, or of a co-reactant with Al or Zn, was found to raise the deposit steeply, to several layers. All four functionals put every checked deposition from a halide, a carbonyl or RuO4 too far uphill, by about half of its enthalpy's mean size, so a lack of growth, or etching, may be false even where they agree. This model missed our pass mark against published processes (70% of each outcome right, and temperatures within 50 K, better than guessing their median and 75% in order). So did an earlier version, whose cases guided its changes. It ran at its own doses, on flat faces, and is fitted to no case, but wasn't built blind to any. Growth counted, self-limited or not, at any temperature that the paper tried, unless one foreign solid stayed favoured. The figures are rev-vdW-DF2's. Its new cases are too few for a pass. Of 6 processes that grew the metal, it grew it in 3, but all of those are just old cases with one more dose. In 6 that grew an oxide or a nitride, it grew no metal, but nothing else either. For 7 precursors, its temperatures of decomposition were a mean 219 K from the published ones (42% of the absolute temperature; +162 K with its sign), or 120 K (23%; +40 K) if their carbon can become graphite, against 85 K for guessing their median. Many of the published ones are only upper bounds, and one is disputed. On the old cases, which are no test of the changes, it grew the metal in 19 of the 24 that did (RPBE in 4, and rev-vdW-DF2 in 2 if every adsorbate crowds every other), and wrongly in 3 of the 11 that didn't. It was off by 78 K (16%; +58 K) in 18 lowest reported temperatures of growth, against 47 K for guessing, and by 267 K (50%; +255 K) in 8 of decomposition, or 126 K (24%; +37 K) with graphite, against 86 K. Temperatures outside 50 to 650 °C count as those ends, and without graphite 9 of the 15 precursors didn't decompose below 650 °C. Most of the processes that grew the metal burn the ligands of Ru, Rh or Ir, and none confirms the model's growth from a chloride, or of a silicide or an aluminide. The model also missed our pass mark on published processes for Co, Cu, Ni, Pt, W and four nitrides, with no silicide or aluminide among them. They were listed beforehand, but the model was then changed after runs on closely related cycles, and a few weren't calculated. In rev-vdW-DF2 it grew the metal in 13 of 15 that did (7 if every adsorbate crowds every other, and 4 in RPBE), though two of those were only a Cu precursor's own decomposition. The count stayed at 13 until more of nitrogen's steps were added, which made it 14, but that came after these results had been seen, so the gain is no test. It grew the metal in just 2 of 12 more that had been set aside as poorer tests. It grew a conducting nitride in 2 of 10 that did, and only from 450 °C. Of 28 that gave an oxide, another nitride or nothing, it wrongly grew the conductor in 11 (4 with that crowding), and nothing in 14. With O₂ or O₃ as the only co-reactant, all 12 processes of Co, Cu, Ni and W really gave oxides, but it gave the metal in 7. It was off by a mean 122 K (23% of the absolute temperature; +89 K with its sign) in 11 lowest reported temperatures of growth, most of all on the nitrides, against 79 K for guessing their median. In 11 temperatures of decomposition, many only bounds and none on Cu or Ni, it was off by 264 K (51%; +264 K), or 135 K (26%; +84 K) with graphite, against 66 K. Those figures count as 650 °C the 2 that didn't grow below that, and the 7 that didn't decompose (1 with graphite)."], "members": [{"member": "η₂-CuAl(001)", "note": "No temperature can be given in rev-vdW-DF2, r²SCAN+rVV10 and optB88-vdW. Any metal from the precursor by itself grows at this compound face's rates, though it would soon cover the face, so such growth may be false. The precursor's carbon has no sink in the model's main runs, so any that stays shuts the face, and limits the growth by assumption. A lack of deposition by the precursor alone, or a window's upper end, is therefore no sign that it's stable. In the other limit, if its carbon can also become graphite with no barrier, which may be too easy, the precursor alone still stops up to 650 °C in rev-vdW-DF2. Other residues, or fragments that don't reach bare C, can still shut the face, so that is no sign of stability either. Near or below the simulated amounts of O*, DFT's layers rebuild the face or react, so their saturation is unsure, and a real face may go on reacting.", "RPBE": 898.0}, {"member": "θ-CuAl₂(001)", "note": "No temperature can be given in rev-vdW-DF2, r²SCAN+rVV10, optB88-vdW and RPBE. As the precursor lands, a ligand already lets go of much of its hold on the metal, so its binding includes that, and its first barriers aren't those of the whole molecule. Whether a search finds such a form is partly chance, and can make similar precursors' binding differ by over 2 eV. The precursor's carbon has no sink in the model's main runs, so any that stays shuts the face, and limits the growth by assumption. A lack of deposition by the precursor alone, or a window's upper end, is therefore no sign that it's stable. In the other limit, if its carbon can also become graphite with no barrier, which may be too easy, the precursor alone still stops up to 650 °C in rev-vdW-DF2. Other residues, or fragments that don't reach bare C, can still shut the face, so that is no sign of stability either. Near or below the simulated amounts of Cu* and O*, DFT's layers rebuild the face or react, so their saturation is unsure, and a real face may go on reacting."}, {"member": "θ-CuAl₂(101)", "note": "With shared crowding, 923 K. Any metal from the precursor by itself grows at this compound face's rates, though it would soon cover the face, so such growth may be false. As the precursor lands, a ligand already lets go of much of its hold on the metal, so its binding includes that, and its first barriers aren't those of the whole molecule. Whether a search finds such a form is partly chance, and can make similar precursors' binding differ by over 2 eV. The precursor's carbon has no sink in the model's main runs, so any that stays shuts the face, and limits the growth by assumption. A lack of deposition by the precursor alone, or a window's upper end, is therefore no sign that it's stable. In the other limit, if its carbon can also become graphite with no barrier, which may be too easy, the precursor alone still stops up to 650 °C in rev-vdW-DF2. Other residues, or fragments that don't reach bare C, can still shut the face, so that is no sign of stability either. Near or below the simulated amounts of Cu* and O*, DFT's layers rebuild the face or react, so their saturation is unsure, and a real face may go on reacting.", "rev-vdW-DF2": 848.0, "r²SCAN+rVV10": 923.0, "optB88-vdW": 873.0, "RPBE": 873.0}]}, {"quantity": "the lowest temperature at which one dose of the precursor by itself leaves a C atom a nm² in broken ligands, in K", "methods_and_checks": ["Our own mean-field simulations of thermal ALD on one face of the film, every 25 °C from 50 to 650 °C, with rate constants from plane-wave DFT: rev-vdW-DF2's structures and vibrations, and each functional's single points. Doses are 10 Pa of the precursor for 2 s and 100 Pa of each co-reactant for 10 s. optB88-vdW is close kin to rev-vdW-DF2, and RPBE has no dispersion, which can give a molecule a false barrier to landing. The model has only the film's own surface and buries free carbon only where a quantity says so, so it can miss the decomposition that ends a real window. It assumes that by-products never return, so that an uphill cycle can run, that a dose of Si or B limits itself, and that just one layer of a compound film can react in a cycle, and mixes freely. It also assumes that H and a co-reactant's own species don't crowd the precursor's, though in DFT's layers they do. Many windows rest on that, so a note gives rev-vdW-DF2's value with shared crowding where it differs. Each cycle has its own list of steps, whose choice can change a carbon-bearing precursor's growth hundreds of times, and decide whether there is any. A full layer can jam, since a step's products need their whole size in it, which can give a false lack of growth. Growth can be very sensitive to those sizes: making one residue 7% smaller cut one cycle's a hundredfold, and giving fragments that differ only in H their own sizes, in place of one, moved some onsets by over 200 K, in several functionals alike. Growth counts as the film's where it's near its composition, the precursor doesn't go on depositing with its residues, and no one foreign solid stays favoured, with over one atom a nm² of its foreign elements on the face, through all the doses (in unlimited growth, the precursor's) of the last cycle, or of most of the last ones where they swing. One usually is after some dose, so a real film may be impure. Growth doesn't count as self-limited where a longer dose of the precursor, or of a co-reactant with Al or Zn, was found to raise the deposit steeply, to several layers. All four functionals put every checked deposition from a halide, a carbonyl or RuO4 too far uphill, by about half of its enthalpy's mean size, so a lack of growth, or etching, may be false even where they agree. This model missed our pass mark against published processes (70% of each outcome right, and temperatures within 50 K, better than guessing their median and 75% in order). So did an earlier version, whose cases guided its changes. It ran at its own doses, on flat faces, and is fitted to no case, but wasn't built blind to any. Growth counted, self-limited or not, at any temperature that the paper tried, unless one foreign solid stayed favoured. The figures are rev-vdW-DF2's. Its new cases are too few for a pass. Of 6 processes that grew the metal, it grew it in 3, but all of those are just old cases with one more dose. In 6 that grew an oxide or a nitride, it grew no metal, but nothing else either. For 7 precursors, its temperatures of decomposition were a mean 219 K from the published ones (42% of the absolute temperature; +162 K with its sign), or 120 K (23%; +40 K) if their carbon can become graphite, against 85 K for guessing their median. Many of the published ones are only upper bounds, and one is disputed. On the old cases, which are no test of the changes, it grew the metal in 19 of the 24 that did (RPBE in 4, and rev-vdW-DF2 in 2 if every adsorbate crowds every other), and wrongly in 3 of the 11 that didn't. It was off by 78 K (16%; +58 K) in 18 lowest reported temperatures of growth, against 47 K for guessing, and by 267 K (50%; +255 K) in 8 of decomposition, or 126 K (24%; +37 K) with graphite, against 86 K. Temperatures outside 50 to 650 °C count as those ends, and without graphite 9 of the 15 precursors didn't decompose below 650 °C. Most of the processes that grew the metal burn the ligands of Ru, Rh or Ir, and none confirms the model's growth from a chloride, or of a silicide or an aluminide. The model also missed our pass mark on published processes for Co, Cu, Ni, Pt, W and four nitrides, with no silicide or aluminide among them. They were listed beforehand, but the model was then changed after runs on closely related cycles, and a few weren't calculated. In rev-vdW-DF2 it grew the metal in 13 of 15 that did (7 if every adsorbate crowds every other, and 4 in RPBE), though two of those were only a Cu precursor's own decomposition. The count stayed at 13 until more of nitrogen's steps were added, which made it 14, but that came after these results had been seen, so the gain is no test. It grew the metal in just 2 of 12 more that had been set aside as poorer tests. It grew a conducting nitride in 2 of 10 that did, and only from 450 °C. Of 28 that gave an oxide, another nitride or nothing, it wrongly grew the conductor in 11 (4 with that crowding), and nothing in 14. With O₂ or O₃ as the only co-reactant, all 12 processes of Co, Cu, Ni and W really gave oxides, but it gave the metal in 7. It was off by a mean 122 K (23% of the absolute temperature; +89 K with its sign) in 11 lowest reported temperatures of growth, most of all on the nitrides, against 79 K for guessing their median. In 11 temperatures of decomposition, many only bounds and none on Cu or Ni, it was off by 264 K (51%; +264 K), or 135 K (26%; +84 K) with graphite, against 66 K. Those figures count as 650 °C the 2 that didn't grow below that, and the 7 that didn't decompose (1 with graphite)."], "members": [{"member": "η₂-CuAl(001)", "note": "Perhaps lower in rev-vdW-DF2, r²SCAN+rVV10, optB88-vdW and RPBE. Any metal from the precursor by itself grows at this compound face's rates, though it would soon cover the face, so such growth may be false. The precursor's carbon has no sink in the model's main runs, so any that stays shuts the face, and limits the growth by assumption. A lack of deposition by the precursor alone, or a window's upper end, is therefore no sign that it's stable. In the other limit, if its carbon can also become graphite with no barrier, which may be too easy, the precursor alone still stops up to 650 °C in rev-vdW-DF2. Other residues, or fragments that don't reach bare C, can still shut the face, so that is no sign of stability either. Near or below the simulated amounts of O*, DFT's layers rebuild the face or react, so their saturation is unsure, and a real face may go on reacting.", "rev-vdW-DF2": 323.0, "r²SCAN+rVV10": 323.0, "optB88-vdW": 323.0, "RPBE": 323.0}, {"member": "θ-CuAl₂(001)", "note": "Perhaps lower in rev-vdW-DF2, r²SCAN+rVV10, optB88-vdW and RPBE. As the precursor lands, a ligand already lets go of much of its hold on the metal, so its binding includes that, and its first barriers aren't those of the whole molecule. Whether a search finds such a form is partly chance, and can make similar precursors' binding differ by over 2 eV. The precursor's carbon has no sink in the model's main runs, so any that stays shuts the face, and limits the growth by assumption. A lack of deposition by the precursor alone, or a window's upper end, is therefore no sign that it's stable. In the other limit, if its carbon can also become graphite with no barrier, which may be too easy, the precursor alone still stops up to 650 °C in rev-vdW-DF2. Other residues, or fragments that don't reach bare C, can still shut the face, so that is no sign of stability either. Near or below the simulated amounts of Cu* and O*, DFT's layers rebuild the face or react, so their saturation is unsure, and a real face may go on reacting.", "rev-vdW-DF2": 323.0, "r²SCAN+rVV10": 323.0, "optB88-vdW": 323.0, "RPBE": 323.0}, {"member": "θ-CuAl₂(101)", "note": "Perhaps lower in rev-vdW-DF2, r²SCAN+rVV10 and optB88-vdW. Any metal from the precursor by itself grows at this compound face's rates, though it would soon cover the face, so such growth may be false. As the precursor lands, a ligand already lets go of much of its hold on the metal, so its binding includes that, and its first barriers aren't those of the whole molecule. Whether a search finds such a form is partly chance, and can make similar precursors' binding differ by over 2 eV. The precursor's carbon has no sink in the model's main runs, so any that stays shuts the face, and limits the growth by assumption. A lack of deposition by the precursor alone, or a window's upper end, is therefore no sign that it's stable. In the other limit, if its carbon can also become graphite with no barrier, which may be too easy, the precursor alone still stops up to 650 °C in rev-vdW-DF2. Other residues, or fragments that don't reach bare C, can still shut the face, so that is no sign of stability either. Near or below the simulated amounts of Cu* and O*, DFT's layers rebuild the face or react, so their saturation is unsure, and a real face may go on reacting.", "rev-vdW-DF2": 323.0, "r²SCAN+rVV10": 323.0, "optB88-vdW": 323.0, "RPBE": 373.0}], "agreement": {"margin": 25.0, "all methods but RPBE": {"on_each_member's_sign": {"agree": 3, "disagree": 0}, "on_each_pair's_order": {"agree": 0, "disagree": 0, "too_close_to_tell": 3}}, "all methods": {"on_each_member's_sign": {"agree": 3, "disagree": 0}, "on_each_pair's_order": {"agree": 0, "disagree": 0, "too_close_to_tell": 3}}, "r²SCAN+rVV10 against rev-vdW-DF2": {"on_each_member's_sign": {"agree": 3, "disagree": 0}, "on_each_pair's_order": {"agree": 0, "disagree": 0, "too_close_to_tell": 3}, "mean_difference": 0.0, "mean_absolute_difference_as_percent_of_the_mean_size": 0.0, "mean_absolute_difference_in_changes_between_members_as_percent_of_their_mean_size": null}, "optB88-vdW against rev-vdW-DF2": {"on_each_member's_sign": {"agree": 3, "disagree": 0}, "on_each_pair's_order": {"agree": 0, "disagree": 0, "too_close_to_tell": 3}, "mean_difference": 0.0, "mean_absolute_difference_as_percent_of_the_mean_size": 0.0, "mean_absolute_difference_in_changes_between_members_as_percent_of_their_mean_size": null}, "RPBE against rev-vdW-DF2": {"on_each_member's_sign": {"agree": 3, "disagree": 0}, "on_each_pair's_order": {"agree": 0, "disagree": 0, "too_close_to_tell": 3}, "mean_difference": 16.7, "mean_absolute_difference_as_percent_of_the_mean_size": 5.2, "mean_absolute_difference_in_changes_between_members_as_percent_of_their_mean_size": null}}}, {"quantity": "the width of the film's window of self-limited growth up to 400 °C, in K (25 for each temperature in it)", "methods_and_checks": ["Our own mean-field simulations of thermal ALD on one face of the film, every 25 °C from 50 to 650 °C, with rate constants from plane-wave DFT: rev-vdW-DF2's structures and vibrations, and each functional's single points. Doses are 10 Pa of the precursor for 2 s and 100 Pa of each co-reactant for 10 s. optB88-vdW is close kin to rev-vdW-DF2, and RPBE has no dispersion, which can give a molecule a false barrier to landing. The model has only the film's own surface and buries free carbon only where a quantity says so, so it can miss the decomposition that ends a real window. It assumes that by-products never return, so that an uphill cycle can run, that a dose of Si or B limits itself, and that just one layer of a compound film can react in a cycle, and mixes freely. It also assumes that H and a co-reactant's own species don't crowd the precursor's, though in DFT's layers they do. Many windows rest on that, so a note gives rev-vdW-DF2's value with shared crowding where it differs. Each cycle has its own list of steps, whose choice can change a carbon-bearing precursor's growth hundreds of times, and decide whether there is any. A full layer can jam, since a step's products need their whole size in it, which can give a false lack of growth. Growth can be very sensitive to those sizes: making one residue 7% smaller cut one cycle's a hundredfold, and giving fragments that differ only in H their own sizes, in place of one, moved some onsets by over 200 K, in several functionals alike. Growth counts as the film's where it's near its composition, the precursor doesn't go on depositing with its residues, and no one foreign solid stays favoured, with over one atom a nm² of its foreign elements on the face, through all the doses (in unlimited growth, the precursor's) of the last cycle, or of most of the last ones where they swing. One usually is after some dose, so a real film may be impure. Growth doesn't count as self-limited where a longer dose of the precursor, or of a co-reactant with Al or Zn, was found to raise the deposit steeply, to several layers. All four functionals put every checked deposition from a halide, a carbonyl or RuO4 too far uphill, by about half of its enthalpy's mean size, so a lack of growth, or etching, may be false even where they agree. This model missed our pass mark against published processes (70% of each outcome right, and temperatures within 50 K, better than guessing their median and 75% in order). So did an earlier version, whose cases guided its changes. It ran at its own doses, on flat faces, and is fitted to no case, but wasn't built blind to any. Growth counted, self-limited or not, at any temperature that the paper tried, unless one foreign solid stayed favoured. The figures are rev-vdW-DF2's. Its new cases are too few for a pass. Of 6 processes that grew the metal, it grew it in 3, but all of those are just old cases with one more dose. In 6 that grew an oxide or a nitride, it grew no metal, but nothing else either. For 7 precursors, its temperatures of decomposition were a mean 219 K from the published ones (42% of the absolute temperature; +162 K with its sign), or 120 K (23%; +40 K) if their carbon can become graphite, against 85 K for guessing their median. Many of the published ones are only upper bounds, and one is disputed. On the old cases, which are no test of the changes, it grew the metal in 19 of the 24 that did (RPBE in 4, and rev-vdW-DF2 in 2 if every adsorbate crowds every other), and wrongly in 3 of the 11 that didn't. It was off by 78 K (16%; +58 K) in 18 lowest reported temperatures of growth, against 47 K for guessing, and by 267 K (50%; +255 K) in 8 of decomposition, or 126 K (24%; +37 K) with graphite, against 86 K. Temperatures outside 50 to 650 °C count as those ends, and without graphite 9 of the 15 precursors didn't decompose below 650 °C. Most of the processes that grew the metal burn the ligands of Ru, Rh or Ir, and none confirms the model's growth from a chloride, or of a silicide or an aluminide. The model also missed our pass mark on published processes for Co, Cu, Ni, Pt, W and four nitrides, with no silicide or aluminide among them. They were listed beforehand, but the model was then changed after runs on closely related cycles, and a few weren't calculated. In rev-vdW-DF2 it grew the metal in 13 of 15 that did (7 if every adsorbate crowds every other, and 4 in RPBE), though two of those were only a Cu precursor's own decomposition. The count stayed at 13 until more of nitrogen's steps were added, which made it 14, but that came after these results had been seen, so the gain is no test. It grew the metal in just 2 of 12 more that had been set aside as poorer tests. It grew a conducting nitride in 2 of 10 that did, and only from 450 °C. Of 28 that gave an oxide, another nitride or nothing, it wrongly grew the conductor in 11 (4 with that crowding), and nothing in 14. With O₂ or O₃ as the only co-reactant, all 12 processes of Co, Cu, Ni and W really gave oxides, but it gave the metal in 7. It was off by a mean 122 K (23% of the absolute temperature; +89 K with its sign) in 11 lowest reported temperatures of growth, most of all on the nitrides, against 79 K for guessing their median. In 11 temperatures of decomposition, many only bounds and none on Cu or Ni, it was off by 264 K (51%; +264 K), or 135 K (26%; +84 K) with graphite, against 66 K. Those figures count as 650 °C the 2 that didn't grow below that, and the 7 that didn't decompose (1 with graphite)."], "members": [{"member": "η₂-CuAl(001)", "note": "Any metal from the precursor by itself grows at this compound face's rates, though it would soon cover the face, so such growth may be false. The precursor's carbon has no sink in the model's main runs, so any that stays shuts the face, and limits the growth by assumption. A lack of deposition by the precursor alone, or a window's upper end, is therefore no sign that it's stable. In the other limit, if its carbon can also become graphite with no barrier, which may be too easy, the precursor alone still stops up to 650 °C in rev-vdW-DF2. Other residues, or fragments that don't reach bare C, can still shut the face, so that is no sign of stability either. Up to 400 °C the film is etched as CuI in only some functionals (325 to 400 °C in RPBE), so that may be their error. At 325 °C that gas's vapour pressure is about 1e-6 Pa in rev-vdW-DF2, 1e-10 Pa in r²SCAN+rVV10, 1e-7 Pa in optB88-vdW and 1e1 Pa in RPBE. Near or below the simulated amounts of O*, DFT's layers rebuild the face or react, so their saturation is unsure, and a real face may go on reacting.", "rev-vdW-DF2": 0.0, "r²SCAN+rVV10": 0.0, "optB88-vdW": 0.0, "RPBE": 0.0}, {"member": "θ-CuAl₂(001)", "note": "As the precursor lands, a ligand already lets go of much of its hold on the metal, so its binding includes that, and its first barriers aren't those of the whole molecule. Whether a search finds such a form is partly chance, and can make similar precursors' binding differ by over 2 eV. The precursor's carbon has no sink in the model's main runs, so any that stays shuts the face, and limits the growth by assumption. A lack of deposition by the precursor alone, or a window's upper end, is therefore no sign that it's stable. In the other limit, if its carbon can also become graphite with no barrier, which may be too easy, the precursor alone still stops up to 650 °C in rev-vdW-DF2. Other residues, or fragments that don't reach bare C, can still shut the face, so that is no sign of stability either. At 225 °C in optB88-vdW the cycles don't settle, but swing, and their mean is given. Such swings need the model's uniform layer, and may not be real. Up to 400 °C the film is etched as CuI in only some functionals (350 to 400 °C in RPBE), so that may be their error. At 350 °C that gas's vapour pressure is about 1e-5 Pa in rev-vdW-DF2, 1e-9 Pa in r²SCAN+rVV10, 1e-6 Pa in optB88-vdW and 1e2 Pa in RPBE. Near or below the simulated amounts of Cu* and O*, DFT's layers rebuild the face or react, so their saturation is unsure, and a real face may go on reacting.", "rev-vdW-DF2": 0.0, "r²SCAN+rVV10": 0.0, "optB88-vdW": 0.0, "RPBE": 0.0}, {"member": "θ-CuAl₂(101)", "note": "Any metal from the precursor by itself grows at this compound face's rates, though it would soon cover the face, so such growth may be false. As the precursor lands, a ligand already lets go of much of its hold on the metal, so its binding includes that, and its first barriers aren't those of the whole molecule. Whether a search finds such a form is partly chance, and can make similar precursors' binding differ by over 2 eV. The precursor's carbon has no sink in the model's main runs, so any that stays shuts the face, and limits the growth by assumption. A lack of deposition by the precursor alone, or a window's upper end, is therefore no sign that it's stable. In the other limit, if its carbon can also become graphite with no barrier, which may be too easy, the precursor alone still stops up to 650 °C in rev-vdW-DF2. Other residues, or fragments that don't reach bare C, can still shut the face, so that is no sign of stability either. Up to 400 °C the film is etched as CuI in only some functionals (350 to 400 °C in RPBE), so that may be their error. At 350 °C that gas's vapour pressure is about 1e-5 Pa in rev-vdW-DF2, 1e-9 Pa in r²SCAN+rVV10, 1e-6 Pa in optB88-vdW and 1e2 Pa in RPBE. Near or below the simulated amounts of Cu*, I* and O*, DFT's layers rebuild the face or react, so their saturation is unsure, and a real face may go on reacting.", "rev-vdW-DF2": 0.0, "r²SCAN+rVV10": 0.0, "optB88-vdW": 0.0, "RPBE": 0.0}], "agreement": {"margin": 25.0, "all methods but RPBE": {"on_each_member's_sign": {"agree": 0, "disagree": 0, "too_close_to_tell": 3}, "on_each_pair's_order": {"agree": 0, "disagree": 0, "too_close_to_tell": 3}}, "all methods": {"on_each_member's_sign": {"agree": 0, "disagree": 0, "too_close_to_tell": 3}, "on_each_pair's_order": {"agree": 0, "disagree": 0, "too_close_to_tell": 3}}, "r²SCAN+rVV10 against rev-vdW-DF2": {"on_each_member's_sign": {"agree": 0, "disagree": 0, "too_close_to_tell": 3}, "on_each_pair's_order": {"agree": 0, "disagree": 0, "too_close_to_tell": 3}, "mean_difference": 0.0, "mean_absolute_difference_as_percent_of_the_mean_size": null, "mean_absolute_difference_in_changes_between_members_as_percent_of_their_mean_size": null}, "optB88-vdW against rev-vdW-DF2": {"on_each_member's_sign": {"agree": 0, "disagree": 0, "too_close_to_tell": 3}, "on_each_pair's_order": {"agree": 0, "disagree": 0, "too_close_to_tell": 3}, "mean_difference": 0.0, "mean_absolute_difference_as_percent_of_the_mean_size": null, "mean_absolute_difference_in_changes_between_members_as_percent_of_their_mean_size": null}, "RPBE against rev-vdW-DF2": {"on_each_member's_sign": {"agree": 0, "disagree": 0, "too_close_to_tell": 3}, "on_each_pair's_order": {"agree": 0, "disagree": 0, "too_close_to_tell": 3}, "mean_difference": 0.0, "mean_absolute_difference_as_percent_of_the_mean_size": null, "mean_absolute_difference_in_changes_between_members_as_percent_of_their_mean_size": null}}}]}